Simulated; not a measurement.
{"title": "Ordered monolayers of R–COOH (R = 11-aminoundecyl) on bare rutile TiO₂(110)", "method": "Plane-wave PAW DFT in VASP 6.6.1, at 0 K with no vibrations. rev-vdW-DF2 relaxed the structures, and r²SCAN+rVV10, optB88-vdW and BEEF-vdW are single points on those. The three vdW-DFs use VASP's recommended PAW datasets at 500 eV, and r²SCAN+rVV10 harder ones at 600 eV. The single points have real-space projectors, a dipole correction and on a metal a finer mesh of k-points than the relaxations. Smearing is Gaussian, of 0.15 eV on a metal and otherwise 0.03, and energies are extrapolated to none. At each density, rigid molecules with extended chains were packed from random starts, the learned potential PET-MAD-S with D3 relaxed and varied the best of those, and DFT relaxed the lowest few. The free molecule is the lowest of up to four conformers, with its chain extended. A second search on the potential began from the lowest arrangements of the heads and their protons that it had found with ethyl tails.", "known_errors": "This kind of calculation missed our marks against measured monolayers, each of which was compared at its measured density, or else at the one with the lowest energy per molecule. For 33 layers the change of work function was off by 0.5 to 0.6 eV (69 to 87%, by the functional), mostly too negative, which is about as poor as guessing one value. Only 8 of those were measured from a clean face, and there rev-vdW-DF2 was off by 0.4 eV (56%). The tilts of 22 were off by 23° (109%), mostly too large. The thicknesses of 13 were off by 18%, and the densities of 18 by 19%, both mostly too small. The energies are unchecked. A second, harder search of 55 random layers found a packing over 0.1 eV lower for 3 of them, by up to 0.3 eV (16%). It moved their changes of work function, which depend strongly on the packing, by about 0.14 eV (12%) on average, and by up to 1.6 eV. Finer k-points moved 16 layers' energies by at most 0.02 eV (0.3% on average). The layer is a perfect crystal with at most three molecules in its cell, on a flat face. So small a cell can space the heads unevenly, which overstates a layer's crowding. A real layer has disordered chains, domains and pinholes, and may rebuild the face, as thiolates do on Cu, Ag and Au by binding adatoms. The search started from the stated form of the head, with acidic protons free to move, so another form may be lower. No barrier to forming the layer, or to its falling apart, was calculated. The energies leave out the entropy that a gas loses on binding, and any solvent, so they don't by themselves say which density forms. ", "face": {"name": "bare rutile TiO₂(110)", "made": "The slab was cut from the bulk crystal, with 3 trilayers, of which the lowest is held. Its back has split water, which stands in for the crystal below. It keeps the lattice constants of r²SCAN+rVV10, and was relaxed again in each layer's own cell.", "caveat": "Binding on this face swings with the number of layers. On the bare slab, split water is bound about 0.1 eV (8%) more strongly than the mean for six and seven layers, and NH₃ within 2% of it. The slab's highest filled level lies in its lower half, about 0.3 eV inside the upper half's gap."}, "molecule": {"formula": "C₁₂H₂₅NO₂", "smiles": "OC(=O)CCCCCCCCCCCN", "R": "11-aminoundecyl"}, "equation": "R–COOH → RCOO* + H*", "notation": "* marks what is on the face, and a negative energy is downhill from the clean face and the gas. The H* is on one of the face's anions. A tilt is from the face's normal, and the thickness runs from the clean face's highest atom to each molecule's highest, both other than H, and is averaged over the cell's molecules. The change of work function is that of the vacuum level over the face, against that under the slab. It leaves out band bending.", "layers": [{"molecules_per_nm²": 5.23, "area_per_molecule_Å²": 19.1, "molecules_in_the_cell": 2, "k_points": "3×3", "energy_of_the_equation_per_molecule_eV": {"rev-vdW-DF2": -2.31, "r²SCAN+rVV10": -2.45, "optB88-vdW": -2.83, "BEEF-vdW": -1.68}, "energy_per_area_in_rev-vdW-DF2_eV_per_nm²": -12.1, "change_of_work_function_eV": {"rev-vdW-DF2": -2.16, "r²SCAN+rVV10": -2.2, "optB88-vdW": -2.15, "BEEF-vdW": -2.05}, "tilt_of_each_tail_degrees": [27, 29], "thickness_Å": 15.6, "gauche_bonds_within_the_cell's_tails": 0, "each_molecule's_bonds_to_the_face_Å": ["O–Ti 2.05, O–Ti 2.07", "none"], "packings_relaxed_with_the_potential": 476, "DFT's_other_packings_above_it_eV_per_molecule": [0.17, 0.37], "notes_on_the_results": {"doubts": ["Not every molecule has a bond to the face, going by distances.", "Protons moved as it relaxed. In each cell the molecules have given 1 to the face, where by the equation they give 2. The values are of the relaxed structure."]}}, {"molecules_per_nm²": 3.49, "area_per_molecule_Å²": 28.7, "molecules_in_the_cell": 2, "k_points": "2×3", "energy_of_the_equation_per_molecule_eV": {"rev-vdW-DF2": -2.58, "r²SCAN+rVV10": -2.79, "optB88-vdW": -3.1, "BEEF-vdW": -1.98}, "energy_per_area_in_rev-vdW-DF2_eV_per_nm²": -9.0, "change_of_work_function_eV": {"rev-vdW-DF2": -2.48, "r²SCAN+rVV10": -2.54, "optB88-vdW": -2.48, "BEEF-vdW": -2.39}, "tilt_of_each_tail_degrees": [53, 52], "thickness_Å": 10.7, "gauche_bonds_within_the_cell's_tails": 0, "each_molecule's_bonds_to_the_face_Å": ["O–Ti 2.06, O–Ti 2.07", "O–Ti 2.22"], "packings_relaxed_with_the_potential": 476, "DFT's_other_packings_above_it_eV_per_molecule": [0.07, 0.08], "notes_on_the_results": {"doubts": ["Protons moved as it relaxed. In each cell the molecules have given 1 to the face, where by the equation they give 2. The values are of the relaxed structure."]}}, {"molecules_per_nm²": 2.61, "area_per_molecule_Å²": 38.3, "molecules_in_the_cell": 1, "k_points": "3×3", "energy_of_the_equation_per_molecule_eV": {"rev-vdW-DF2": -2.59, "r²SCAN+rVV10": -2.85, "optB88-vdW": -3.09, "BEEF-vdW": -1.98}, "energy_per_area_in_rev-vdW-DF2_eV_per_nm²": -6.8, "change_of_work_function_eV": {"rev-vdW-DF2": -1.98, "r²SCAN+rVV10": -2.03, "optB88-vdW": -1.98, "BEEF-vdW": -1.88}, "tilt_of_each_tail_degrees": [65], "thickness_Å": 8.6, "gauche_bonds_within_the_cell's_tails": 0, "each_molecule's_bonds_to_the_face_Å": ["O–Ti 2.05, O–Ti 2.10"], "packings_relaxed_with_the_potential": 237, "DFT's_other_packings_above_it_eV_per_molecule": [0.04, 0.07]}], "between_the_densities": {"molecules_per_nm²_with_the_lowest_energy_per_molecule": {"rev-vdW-DF2": 2.61, "r²SCAN+rVV10": 2.61, "optB88-vdW": 3.49, "BEEF-vdW": 2.61}, "one_density_is_within_0.05_eV_of_the_lowest_in_every_method": true, "energy_of_each_added_molecule_eV": {"from 2.61 to 3.49 per nm²": {"rev-vdW-DF2": -2.5, "r²SCAN+rVV10": -2.6, "optB88-vdW": -3.1, "BEEF-vdW": -2.0}, "from 3.49 to 5.23 per nm²": {"rev-vdW-DF2": -1.8, "r²SCAN+rVV10": -1.8, "optB88-vdW": -2.3, "BEEF-vdW": -1.1}}, "note": "An added molecule's energy is a small difference between two layers, which magnifies their errors several times."}, "structure_of_one_layer": {"molecules_per_nm²": 3.49, "cell_Å": [[-8.591, 1.743, 0.0], [1.449, -6.973, 0.0], [0.0, 0.0, 48.0]], "atoms_Å": ["O -8.49 1.58 1.39 held", "H -6.45 -4.73 1.00 held", "O -4.30 0.87 2.00 held", "H -3.32 -5.46 1.43 held", "Ti -4.76 -3.49 3.27 held", "Ti -1.66 -5.23 3.27 held", "O -1.94 0.15 3.27 held", "O -2.82 -3.64 3.27 held", "O -4.30 0.87 4.54 held", "O -8.58 1.74 5.31", "Ti -4.28 0.86 6.62", "Ti -3.55 -2.62 6.60", "O -2.40 -4.21 6.55", "O -0.89 -6.26 6.56", "O -8.57 1.73 7.89", "O -4.30 0.88 8.53", "Ti -8.60 1.76 9.74", "Ti -1.73 -5.26 9.89", "O -1.94 0.15 9.87", "O -2.79 -3.64 9.82", "O -4.28 0.87 11.09", "O -4.66 -3.65 1.39 held", "H -4.07 -2.98 1.00 held", "O -0.47 -4.36 2.00 held", "H -0.94 -3.72 1.43 held", "Ti -2.38 -1.74 3.27 held", "Ti 0.72 -3.49 3.27 held", "O -6.70 -3.33 3.27 held", "O -0.44 -1.90 3.27 held", "O -0.47 -4.36 4.54 held", "O -4.74 -3.49 5.31", "Ti -0.45 -4.37 6.64", "Ti -1.18 -0.89 6.51", "O -0.01 -2.46 6.54", "O -7.10 -2.78 6.56", "O -4.75 -3.51 7.87", "O -0.45 -4.33 8.54", "Ti -4.76 -3.49 9.82", "Ti -7.82 -1.69 9.81", "O -6.69 -3.33 9.89", "O -0.46 -1.89 9.97", "O -0.42 -4.41 11.17", "O -2.28 -1.90 1.39 held", "H -1.69 -1.24 1.00 held", "O -6.68 -0.87 2.00 held", "H -7.15 -0.23 1.43 held", "Ti 0.00 0.00 3.27 held", "Ti -5.49 0.00 3.27 held", "O -4.32 -1.59 3.27 held", "O -5.20 -5.38 3.27 held", "O -6.68 -0.87 4.54 held", "O -2.37 -1.75 5.31", "Ti -6.67 -0.86 6.58", "Ti -5.92 -4.34 6.51", "O -6.23 1.02 6.55", "O -4.73 -1.04 6.56", "O -2.36 -1.75 7.87", "O -6.70 -0.86 8.53", "Ti -2.39 -1.73 9.82", "Ti -5.47 -0.00 9.98", "O -4.33 -1.59 9.78", "O -5.22 -5.36 9.95", "O -6.70 -0.86 11.10", "O -2.69 -1.89 11.86", "C -3.68 -2.46 12.44", "O -4.52 -3.24 11.85", "C -3.93 -2.14 13.89", "C -4.39 -0.67 14.00", "C -4.84 -0.29 15.41", "C -5.24 1.18 15.52", "C -5.80 1.53 16.91", "C -6.19 3.00 17.07", "C -6.76 3.32 18.46", "C -7.15 4.79 18.62", "C -7.73 5.11 20.00", "C -8.10 6.59 20.15", "C -8.67 6.94 21.52", "N -9.04 8.36 21.58", "H -3.00 -2.29 14.46", "H -4.70 -2.82 14.27", "H -3.58 -0.01 13.65", "H -5.23 -0.50 13.30", "H -5.69 -0.93 15.70", "H -4.03 -0.51 16.14", "H -4.37 1.82 15.29", "H -6.00 1.41 14.75", "H -6.67 0.89 17.12", "H -5.04 1.27 17.68", "H -6.94 3.26 16.30", "H -5.31 3.64 16.87", "H -7.64 2.67 18.66", "H -6.02 3.05 19.23", "H -6.26 5.42 18.44", "H -7.88 5.07 17.84", "H -8.62 4.48 20.18", "H -7.00 4.82 20.78", "H -8.84 6.87 19.38", "H -7.21 7.21 19.96", "H -9.58 6.34 21.70", "H -7.94 6.63 22.30", "H -9.43 8.59 22.50", "H -8.22 8.96 21.46", "O -7.85 0.20 13.08", "C -8.55 1.31 13.00", "O -8.77 1.94 11.94", "C -9.09 1.75 14.33", "C -9.53 3.21 14.42", "C -9.99 3.56 15.83", "C -10.39 5.03 16.00", "C -10.92 5.34 17.40", "C -11.30 6.80 17.61", "C -11.85 7.11 19.00", "C -12.26 8.57 19.17", "C -12.78 8.90 20.57", "C -13.34 10.32 20.66", "C -13.88 10.68 22.04", "N -14.69 11.90 21.98", "H -8.34 1.52 15.09", "H -9.95 1.09 14.54", "H -8.70 3.88 14.11", "H -10.36 3.41 13.71", "H -10.84 2.91 16.11", "H -9.19 3.32 16.55", "H -9.53 5.68 15.77", "H -11.17 5.28 15.25", "H -11.79 4.69 17.62", "H -10.15 5.05 18.15", "H -12.06 7.09 16.85", "H -10.42 7.44 17.41", "H -12.72 6.46 19.20", "H -11.08 6.86 19.76", "H -11.39 9.22 18.94", "H -13.03 8.82 18.42", "H -13.58 8.18 20.84", "H -11.96 8.76 21.30", "H -14.16 10.45 19.93", "H -12.56 11.05 20.37", "H -14.53 9.86 22.40", "H -13.03 10.75 22.76", "H -14.94 12.23 22.92", "H -14.16 12.66 21.54", "H 0.09 -5.07 11.70", "H -7.43 -0.17 12.19"]}, "run_times": ["rev-vdW-DF2 relaxation of a molecule in VASP, with the learned potential PET-MAD-S choosing the steps, 4 runs (40 atoms): 413 to 710 s each on 32 vCPUs (AMD EPYC).", "single points of a molecule in VASP, in rev-vdW-DF2, optB88-vdW, BEEF-vdW (40 atoms): 403 s on 32 vCPUs (AMD EPYC).", "single points of a molecule in VASP, in r²SCAN+rVV10 (40 atoms): 437 s on 32 vCPUs (AMD EPYC).", "search over packings with the learned potential PET-MAD-S and D3, 12 runs (64 to 143 atoms): 704 to 1,702 s each on 32 vCPUs (AMD EPYC, Intel Xeon).", "rev-vdW-DF2 relaxation in VASP, with the learned potential PET-MAD-S choosing the steps, 12 runs (63 to 143 atoms): 377 to 2,824 s each on 32 vCPUs (AMD EPYC, Intel Xeon).", "rev-vdW-DF2 relaxation in VASP, with the learned potential PET-MAD-S choosing the steps, 4 runs (42 atoms): 715 to 1,228 s each on 16 vCPUs (AMD EPYC).", "single points in VASP, in rev-vdW-DF2, optB88-vdW, BEEF-vdW, 4 runs (63 to 143 atoms): 498 to 748 s each on 32 vCPUs (AMD EPYC, Intel Xeon).", "single points in VASP, in r²SCAN+rVV10, 5 runs (42 to 143 atoms): 709 to 1,582 s each on 32 vCPUs (AMD EPYC, Intel Xeon).", "single points in VASP, in rev-vdW-DF2, with spin, 3 runs (82 to 143 atoms): 517 to 804 s each on 32 vCPUs (AMD EPYC, Intel Xeon).", "single points in VASP, in rev-vdW-DF2, optB88-vdW, BEEF-vdW (42 atoms): 888 s on 16 vCPUs (AMD EPYC).", "search over packings with the learned potential PET-MAD-S and D3, 6 runs (53 to 82 atoms): 231 to 694 s each on 16 vCPUs (AMD EPYC, Intel Xeon)."]}